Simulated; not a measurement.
{"formula": "Y4TiO4Se4", "space_group": "C2/m", "property": "Seebeck coefficient against doping and temperature", "of": {"carriers": "electrons"}, "method": {"name": "Boltzmann equation at a constant relaxation time, on HSE06's bands with spin–orbit coupling, as our own script fitted them to its levels and r²SCAN's", "program": "The DFT code and BoltzTraP2 26.3.1", "known_error": "In our tests on 16 doped crystals with gaps under 1 eV in r²SCAN, it missed 66 measured coefficients by 20 μV/K in the median, and nine in ten by under 70. Our checks add no k-points between the lines that a note describes, so a value can occasionally be off by several times what they show, above all where many bands cross near an edge, as in a supercell."}, "notes": ["Each mass is that of one parabolic band with as many electrons and the same conductivity or Seebeck coefficient. Those are of the electrons alone, and count the undoped crystal's own among them.", "While one sign of carrier conducts, the coefficient depends on how the relaxation time changes with energy, and not on its length. The second set of values has scattering in proportion to the density of states, which in doped crystals missed measurements by more, nearly always falling short, and sometimes had the wrong sign.", "The highest power factor is sought among the dopings of 10¹⁷ to 10²¹ per cm³ that give the coefficient the carriers' own sign, and leave the Fermi level within 0.5 eV of the gap.", "Doping only moves the Fermi level in the static crystal's bands, which is crude at 10²¹ per cm³. Phonon drag and polarons are left out, and whether the crystal can be so doped or so heated isn't calculated."], "caution": "Some of these results are doubtful; see the notes after them.", "values": {"net_doping_per_cm3": [1e+18, 1e+19, 1e+20, 1e+21], "seebeck_coefficient_microvolt_per_K": {"300 K": [-562, -365, -179, -11], "600 K": [-627, -429, -231, -27], "900 K": [-622, -453, -254, -42]}, "seebeck_coefficient_with_scattering_by_density_of_states_microvolt_per_K": {"300 K": [-504, -310, -147, -20], "600 K": [-618, -421, -232, -40], "900 K": [-641, -460, -264, -53]}, "seebeck_coefficient_by_axis_microvolt_per_K": {"best conducting": {"300 K": [-568, -371, -184, -11], "600 K": [-631, -433, -234, -27], "900 K": [-632, -456, -256, -42]}, "second": {"300 K": [-500, -303, -114, null], "600 K": [-560, -362, -164, null], "900 K": [-440, -393, -196, null]}, "third": {"300 K": [null, null, null, null], "600 K": [null, null, null, null], "900 K": [null, null, null, null]}}, "conductivity_over_relaxation_time_1e18_per_ohm_m_s": {"300 K": [0.048, 0.48, 4.6, 34], "600 K": [0.044, 0.43, 4.3, 32], "900 K": [0.042, 0.4, 3.9, 30]}, "conductivity_over_relaxation_time_by_axis_1e18_per_ohm_m_s": {"best conducting": {"300 K": [0.13, 1.3, 13, 99], "600 K": [0.12, 1.2, 12, 94], "900 K": [0.12, 1.2, 11, 88]}, "second": {"300 K": [0.012, 0.12, 0.89, null], "600 K": [0.0065, 0.064, 0.54, null], "900 K": [0.005, 0.044, 0.39, null]}, "third": {"300 K": [null, null, null, null], "600 K": [null, null, null, null], "900 K": [null, null, null, null]}}, "undoped_seebeck_coefficient_microvolt_per_K": {"600 K": -113, "900 K": -180}, "undoped_seebeck_coefficient_with_scattering_by_density_of_states_microvolt_per_K": {"600 K": -206, "900 K": -392}, "undoped_seebeck_coefficient_by_axis_microvolt_per_K": {"best conducting": {"600 K": -240, "900 K": -306}, "second": {"600 K": 661, "900 K": 603}, "third": {"600 K": 982, "900 K": 664}}, "undoped_conductivity_over_relaxation_time_1e18_per_ohm_m_s": {"600 K": 0.00014, "900 K": 0.011}, "undoped_conductivity_over_relaxation_time_by_axis_1e18_per_ohm_m_s": {"best conducting": {"600 K": 0.00037, "900 K": 0.028}, "second": {"600 K": 4.4e-05, "900 K": 0.0036}, "third": {"600 K": 1.1e-05, "900 K": 0.00085}}, "undoped_carriers_of_each_sign_per_cm3": {"600 K": 1800000000000000.0, "900 K": 1.7e+17}, "fermi_level_above_the_conduction_band_bottom_eV": {"300 K": [-0.1, -0.04, 0.03, 0.25], "600 K": [-0.26, -0.14, -0.01, 0.26], "900 K": [-0.43, -0.25, -0.06, 0.26]}, "conductivity_mass_in_electron_masses": {"300 K": [0.59, 0.59, 0.61, 0.84], "600 K": [0.65, 0.65, 0.66, 0.88], "900 K": [0.7, 0.7, 0.72, 0.94]}, "seebeck_mass_in_electron_masses": {"300 K": [1.7, 1.7, 1.7, 0.36], "600 K": [1.4, 1.4, 1.3, 0.45], "900 K": [1.1, 1.1, 1.1, 0.47]}, "highest_power_factor_over_relaxation_time_1e10_W_per_m_K2_s": {"300 K": 15, "600 K": 25, "900 K": 29}, "doping_at_that_power_factor_per_cm3": {"300 K": 1e+20, "600 K": 2e+20, "900 K": 2e+20}, "seebeck_coefficient_at_that_power_factor_microvolt_per_K": {"300 K": -156, "600 K": -182, "900 K": -189}, "gap_of_these_bands_eV": 1.18}, "structure": {"cell": {"a": 15.686, "b": 3.719, "c": 9.623, "beta": 117.78}, "sites": [["Y", "4i", 0.2227, 0, 0.3284], ["Y", "4i", 0.4745, 0, 0.6688], ["Ti", "2a", 0, 0, 0], ["O", "4i", 0.0519, 0, 0.2223], ["O", "4i", 0.3173, 0, 0.59], ["Se", "4i", 0.1162, 0, 0.6332], ["Se", "4i", 0.3774, 0, 0.9837]], "relaxed_in": "r²SCAN", "starting_structure": "a guess, made by putting other elements into another crystal's structure, and relaxing or resizing it with learned potentials"}, "ground_state": {"method": "r²SCAN", "program": "dft", "energy_above_hull_meV_per_atom": 0, "magnetic_order": "none"}, "notes_on_the_results": {"notes": ["The bands are r²SCAN's, corrected by a fit to HSE06's own levels at 41 k-points. Near the edges the fit misses a point that is left out of it by about 6 meV, on average.", "The bands have a gap of 1.18 eV, against a gap of 0.63 eV in r²SCAN with spin–orbit coupling.", "Within 0.3 eV of their bottom, the conduction bands have minima at Γ (one valley).", "The sums count the calculated bands' states within 1.2 eV of the band edges, with BoltzTraP2's limit on the Fermi function's argument (fd._FD_XMAX) set to 60. For the second set, our script finds the mean squared velocity at each energy in bins of 0.005 meV, on up to eight randomly shifted k-meshes.", "BoltzTraP2 interpolated the bands from 762 k-points that symmetry leaves distinct, and misses further points near the edges by about 3 meV. The crystal's lattice planes lie up to 8.5 Å apart, so each k-point near a band edge was put on a line of 16 across the zone, at right angles to those planes. As a check, the sums were repeated with lines of half as many, and with a Fourier series that is smoother from one line to the next, each time with other random shifts. That changes the given tables of Seebeck coefficients and conductivities by 3% or less, with a coefficient's size taken as at least 86 μV/K and at most 500. The values along an axis are null wherever it conducts under 2% as well as the best, since the fit's errors of a few meV can exceed the bands' own dispersion along it.", "The undoped crystal's own electrons and holes change the coefficient by 10 μV/K or more up to 10¹⁸ per cm³ at 900 K, and the second set's often at heavier doping and lower temperature too. Those values hang on the gap, and on giving electrons and holes the same relaxation time.", "The undoped values hang on the gap, and the coefficient above all on the assumption that electrons and holes have the same relaxation time. At 600 K they hold only for a perfect crystal, since a real one's defects can outnumber so few carriers. At 300 K so few carriers cross the gap that they aren't given.", "The values without an axis are for grains of all orientations side by side. In so low a symmetry the axes are the conductivity's principal ones, which are found anew at each doping and temperature. It can conduct under 5% as well along the second and along the third as it does at best, so the coefficient there is of little use, and a few carriers of the other sign can set it.", "The remaining notes are on the crystal's structure and ground state.", "At its size, the gap in r²SCAN is typically 20 to 40% too narrow, by our tests, and can be under half the real one."]}, "run_times": {"this_property": ["r²SCAN+SOC single point with band energies, 7 runs (13 atoms, 81 k-points): from 14 s (bands at 11 k-points) to 56 s (bands at 75 k-points) on 16 vCPUs, summing to 4.0 min.", "Gaussian-process model of a hybrid's correction to the bands, 3 runs: 2 to 3 s each on 4 vCPUs (AMD EPYC), summing to 7 s.", "HSE06+SOC single point with band energies, 3 runs (13 atoms, 24 k-points, light settings): from 99 s to 1.8 min (both of those: bands at 9 k-points) on 16 vCPUs, summing to 5.1 min.", "r²SCAN+SOC single point with band energies, 4 runs (13 atoms, 81 k-points): from 69 s to 1.7 min (both of those: bands at 94 k-points) on 16 vCPUs (Intel Xeon), summing to 5.5 min.", "BoltzTraP2, band interpolation and Boltzmann transport, 3 runs (13 atoms, 7 bands): from 22 s to 22 s (both of those: 762 irreducible k-points) on 4 vCPUs (AMD EPYC), summing to 66 s.", "BoltzTraP2, band interpolation and search for valleys (13 atoms, 7 bands, 390 irreducible k-points): 7 s on 4 vCPUs (AMD EPYC).", "Together these used 4.0 vCPU-hours."]}}